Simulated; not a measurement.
{"property": "how strain changes a point defect's energies", "host": "diamond", "formula": "C", "defect": "Ge on a site of C paired with an interstitial H", "symbol": "Ge_C–H_i", "method": "Plane-wave PAW DFT, in a supercell of 256 sites with one k-point away from Γ, Gaussian smearing of 0.01 eV and no symmetry, at 0 K and without vibrations, dispersion or spin–orbit coupling. Each charge starts from its own lowest site, structure and spin, which a search of many sites, rebonded shapes and random moves had found in r²SCAN and HSE06, without strain and with an older build. HSE06 relaxed the atoms to 0.005 eV/Å without strain, and to 0.01 at each strain of the series. DD-r²SCAN and r²SCAN each moved the atoms again, without strain. Each method has its own lattice and elastic constants, and its cutoff's middle is 510 eV in HSE06, 570 eV in DD-r²SCAN and 570 eV in r²SCAN. DD-r²SCAN is a dielectric-dependent global hybrid on r²SCAN, whose 17.3% of exact exchange is the inverse of r²SCAN's optical permittivity. G₀W₀ gives only the slope of the host's gap, on r²SCAN's orbitals and lattice and among 6×6×6 k-points. Each relaxed cell was searched for lower electronic states. A strained one starts from the unstrained structure and magnetic order, so another form may come lower under strain. Dipoles come from the stress less the perfect supercell's, averaged over the defect's own symmetry. Charged formation energies have Kumagai and Oba's correction, with r²SCAN's static permittivity and its slope in the strain. Their dipoles take the band edge's own slope, in place of the program's estimated offset.", "known_error": "Against measurements, and as a share of their mean size, HSE06 missed the volumes of 12 dopants in Si, Ge, GaAs and diamond by 20% on average, the pressure shifts of 16 levels in Si, Ge, GaAs and InP by 19%, and the traceless dipoles of 6 defects in Si and diamond by 26%, with every clear sign right. Most of those levels' shifts are largely the band's own. No other host was checked, and so no oxide or nitride.", "definitions": "Strain and stress are positive in tension. The conventional cell's a lies along x and its b in the plane of x and y, and tensors are listed as xx, yy, zz, yz, xz and xy. The elastic dipole is minus the formation energy's slope in the strain, with the atoms' chemical potentials fixed. The relaxation volume is that energy's slope in the pressure, where 1 Å³ is 6.24 meV/GPa. It's the crystal's change of volume at a fixed number of sites. An atom's listed neighbours are only its nearest, and may leave out bonds that are over about a tenth longer. A charged defect's values depend on where its electrons go, and have the Fermi level tied to the valence band's top unless they name the conduction band. Where a strain splits either edge, dipoles and slopes take its mean, while the series takes the highest valence state and the lowest conduction one. Under biaxial strain the crystal is a film on the named plane with a free face, and under uniaxial stress a bar along the named direction with free sides, both by linear elasticity. Slopes are for the printed orientation under each equivalent plane or direction. The series takes at each sign the one that lowers the energy most, as if the defect could turn.", "notes": ["By the search it can also take the charge -1 and 0, at which it wasn't strained."], "host_crystal": {"space_group": "Fd-3m", "a_b_c_Å": {"HSE06": [3.546, 3.546, 3.546], "DD-r²SCAN": [3.546, 3.546, 3.546], "r²SCAN": [3.56, 3.56, 3.56]}, "volume_per_atom_Å3": {"HSE06": 5.57, "DD-r²SCAN": 5.57, "r²SCAN": 5.64}, "bulk_modulus_GPa": {"HSE06": 470, "DD-r²SCAN": 471, "r²SCAN": 451}, "elastic_constants_in_HSE06_GPa": {"C11": 1138, "C12": 137, "C44": 609}, "band_gap_eV": {"HSE06": 5.33, "DD-r²SCAN": 5.62, "r²SCAN": 4.36}, "gap_under_pressure_meV_per_GPa": {"HSE06": 5.3, "DD-r²SCAN": 5.5, "r²SCAN": 5.2, "G₀W₀": 6.2}, "dipole_to_add_per_unit_charge_for_the_conduction_band_in_HSE06_eV": [2.5, 2.5, 2.5, 0.0, 0.0, 0.0]}, "states": [{"charge": 1, "net_spin_μB": 0, "structure_in_HSE06": {"point_group_within_0.04_Å": "1", "in_words": "One H lies between the sites, with 2 C at 1.13 to 1.16 Å. One Ge has 4 C at 1.76 to 1.78 Å, and lies on a site of C, which in the perfect crystal has 4 neighbours at a mean 1.53 Å.", "nearest_atoms_Å": ["Ge -0.35 -0.62 -0.94", "H 0.35 0.62 0.94", "C 0.68 0.12 1.89", "C -0.53 1.35 0.74", "C -1.37 -1.64 -1.95", "C 0.67 0.40 -1.95", "C 0.68 -1.64 0.10", "C -1.41 0.42 0.04"]}, "Bader_charges_and_volumes_in_HSE06": "H -0.06 e and 1.9 Å³; Ge +1.71 e and 7.2 Å³", "elastic_dipole_eV": {"HSE06": [43.3, 43.5, 43.2, -6.4, 6.7, -6.5], "DD-r²SCAN": [43.9, 44.2, 43.8, -7.0, 7.3, -7.1], "r²SCAN": [43.4, 43.7, 43.3, -7.8, 7.9, -7.8]}, "relaxation_volume_Å3": {"HSE06": 14.8, "DD-r²SCAN": 14.9, "r²SCAN": 15.4}, "relaxation_volume_with_the_Fermi_level_at_the_conduction_band_Å3": {"HSE06": 15.6, "DD-r²SCAN": 15.8, "r²SCAN": 16.3}, "slopes_of_the_formation_energy": {"meV_per_%_of_biaxial_strain": {"(0 0 1)": {"HSE06": -765, "DD-r²SCAN": -783, "r²SCAN": -778}, "(0 1 0)": {"HSE06": -761, "DD-r²SCAN": -779, "r²SCAN": -773}, "(1 0 0)": {"HSE06": -764, "DD-r²SCAN": -782, "r²SCAN": -776}}, "meV_per_%_of_strain_under_uniaxial_stress": {"[1 1 0], [0 1 1]": {"HSE06": -313, "DD-r²SCAN": -316, "r²SCAN": -304}, "[1 -1 0], [1 0 1]": {"HSE06": -444, "DD-r²SCAN": -459, "r²SCAN": -462}, "[1 0 -1]": {"HSE06": -309, "DD-r²SCAN": -312, "r²SCAN": -301}, "[0 1 -1]": {"HSE06": -442, "DD-r²SCAN": -458, "r²SCAN": -462}}}}], "agreement_of_the_methods": "Each of the defect's volumes and slopes has 3 methods. Of the 9 that aren't close to zero, they agree on every sign, and their range is a median 4% of the largest size.", "series_in_HSE06": {"hydrostatic_pressure": {"volume_change_%": [-1.5, 0.0, 1.5], "pressure_GPa": [7.27, 0.0, -6.85], "band_gap_eV": [5.366, 5.328, 5.291], "charge_+1": {"change_in_formation_energy_meV": [656, 0, -645], "the_same_at_the_conduction_band_meV": [694, 0, -682], "mean_distance_from_H_to_its_2_nearest_C_Å": [1.142, 1.143, 1.144], "mean_distance_from_Ge_to_its_4_nearest_C_Å": [1.764, 1.772, 1.779]}}, "biaxial_strain_on_(0 0 1)_unless_another_is_named": {"strain_%": [-2.0, -1.0, 0.0, 1.0, 2.0], "stress_GPa": [-26.73, -12.88, 0.0, 11.97, 23.08], "volume_change_per_unit_strain": 1.76, "band_gap_eV": [5.069, 5.2, 5.328, 4.952, 4.591], "rise_of_the_valence_top_beyond_its_mean_slope_meV": [146, 69, 0, 130, 254], "what_spin–orbit_coupling_would_add_to_that_rise_meV": [0, 0, 0, -5, -5], "charge_+1": {"plane": ["(0 1 0)", "(0 1 0)", null, "(0 0 1)", "(0 0 1)"], "change_in_formation_energy_meV": [1679, 833, 0, -632, -1262], "the_same_at_the_conduction_band_meV": [1420, 705, 0, -1008, -1999], "mean_distance_from_H_to_its_2_nearest_C_Å": [1.143, 1.142, 1.143, 1.144, 1.147], "mean_distance_from_Ge_to_its_4_nearest_C_Å": [1.754, 1.763, 1.772, 1.781, 1.79]}}, "uniaxial_stress_along_[1 1 0]_unless_another_is_named": {"strain_%": [-1.0, 0.0, 1.0], "stress_GPa": [-12.67, 0.0, 11.93], "volume_change_per_unit_strain": 0.87, "band_gap_eV": [5.247, 5.328, 5.13], "rise_of_the_valence_top_beyond_its_mean_slope_meV": [52, 0, 63], "what_spin–orbit_coupling_would_add_to_that_rise_meV": [-4, 0, -4], "charge_+1": {"direction": ["[1 0 -1]", null, "[1 -1 0]"], "change_in_formation_energy_meV": [362, 0, -385], "the_same_at_the_conduction_band_meV": [281, 0, -583], "mean_distance_from_H_to_its_2_nearest_C_Å": [1.14, 1.143, 1.143], "mean_distance_from_Ge_to_its_4_nearest_C_Å": [1.768, 1.772, 1.777]}}}, "run_times": ["HSE06 relaxation and search for lower states of the perfect supercell, in the DFT code (256 atoms): 982 s on 8 vCPUs (AMD EPYC).", "HSE06 relaxation and search for lower states, in the DFT code (257 atoms): 34 s on one H100.", "HSE06 relaxations and searches for lower states under strain of the perfect supercell, in the DFT code, 3 runs (256 atoms): 39 to 77 s each on one H200.", "HSE06 relaxations and searches for lower states under strain of the perfect supercell, in the DFT code, 2 runs (256 atoms): 44 to 67 s each on one H100.", "HSE06 relaxations and searches for lower states under strain, in the DFT code (257 atoms): 171 s on one H100.", "DD-r²SCAN relaxation and search for lower states of the perfect supercell, in the DFT code (256 atoms): 31 s on one H200.", "DD-r²SCAN relaxation and search for lower states, in the DFT code (257 atoms): 39 s on one H100.", "r²SCAN relaxation and search for lower states of the perfect supercell, in the DFT code (256 atoms): 198 s on 8 vCPUs (AMD EPYC).", "r²SCAN relaxation and search for lower states, in the DFT code (257 atoms): 174 s on 8 vCPUs (Intel Xeon)."]}